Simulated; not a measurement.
{"formula": "TlBa7(BO3)6", "space_group": "R-3", "property": "plasma frequency and Fermi velocity", "method": {"name": "r²SCAN", "program": "The DFT code and BoltzTraP2 26.3.1", "known_error": "In our tests on 28 metals, its plasma frequencies missed the measured ones by 13% in the median and were mostly too high, most of all in the magnets Fe and FeSn, at 1.7 and 2.6 times the measured."}, "notes": ["BoltzTraP2 interpolated the bands from 546 irreducible k-points. The sums over the Fermi surface are at 300 K, without spin–orbit coupling. The plasma frequency is Drude's, unscreened. All electrons are taken to have one mean free path λ, which isn't calculated. Correlations that make electrons heavier are left out.", "These are the figures of the magnetic order that is given, and can change much with that order.", "The remaining notes are on the crystal's structure and ground state.", "Without a U, r²SCAN can turn an insulating oxide or halide with moments into a metal.", "r²SCAN can give a metal moments that are too large, or that the real one lacks, and can choose the wrong order."], "caution": "The crystal's structure or ground state is in some doubt; see the notes after the results.", "values": {"plasma_frequency_eV": 0.43, "rms_fermi_velocity_1e5_m_per_s": 0.49, "resistivity_times_mean_free_path_1e-16_ohm_m2": 146, "lowest_plasma_frequency_eV": 0.27, "highest_plasma_frequency_eV": 0.49, "resistivity_times_mean_free_path_along_best_axis_1e-16_ohm_m2": 117, "resistivity_times_mean_free_path_along_worst_axis_1e-16_ohm_m2": 290, "spin_polarisation_of_current_percent": -100}, "structure": {"cell": {"a": 13.148, "c": 9.734}, "sites": [["Tl", "3a", 0, 0, 0], ["Ba", "3b", 0, 0, 0.5], ["Ba", "18f", 0.0405, 0.4664, 0.8038], ["B", "18f", 0.0576, 0.1976, 0.7487], ["O", "18f", 0.0033, 0.2535, 0.6924], ["O", "18f", 0.0393, 0.1682, 0.8882], ["O", "18f", 0.0429, 0.8682, 0.6732]], "relaxed_in": "r²SCAN", "starting_structure": "a guess, made by putting other elements into another crystal's structure, and relaxing or resizing it with learned potentials"}, "ground_state": {"method": "r²SCAN", "program": "dft", "energy_above_hull_meV_per_atom": 7, "magnetic_order": "ferromagnetic", "kind_of_order_is_decided_in_this_method": false}, "notes_on_the_results": {"notes": ["The plasma frequency is 0.49 eV in the ab plane and 0.27 along c, with a root mean square of 0.43.", "The resistivity times λ is 117 × 10⁻¹⁶ Ω m² in the ab plane and 290 along c, with a harmonic mean of 146.", "The mean plasma frequency is 0.01 eV for the majority spin and 0.43 eV for the minority spin, which add in squares. In these sums the two spins have 0.00 and 0.44 states per eV and atom. With one relaxation time, the current's spin polarisation is 100%, in favour of the minority spin.", "The remaining notes are on the crystal's structure and ground state.", "The magnetic order is undecided, since the lowest states are too close to rank with confidence.", "The ground state's Fermi level lies less than 0.1 eV below a gap of about 2.8 eV, with 1 hole between them for every 32 atoms. A functional without exact exchange, or a high symmetry, can spread out a carrier that the real crystal traps."]}, "run_times": {"this_property": ["r²SCAN single point with band energies, 8 runs (32 atoms, 6×6×6 k-mesh, spin-polarised): from 64 s (bands at 34 k-points) to 2.7 min (bands at 273 k-points) on 16 vCPUs (Intel Xeon), summing to 16 min.", "BoltzTraP2, band interpolation and Boltzmann transport, 4 runs (32 atoms, 12 bands): from 3 s (34 irreducible k-points) to 5 s (546 irreducible k-points) on 4 vCPUs (AMD EPYC), summing to 14 s.", "Together these used 4.4 vCPU-hours."]}}